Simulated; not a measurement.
{"series": "Ordered monolayers: R = dodecyl; bare Ti(0001); 5.39 molecules per nm²", "what_changes": "the head", "about": "These values are gathered from the members' own records, and the series may have further members that aren't given here. A pair of members is compared in the methods that have both. The methods disagree on it if two put it in opposite orders, each by more than any stated margin, and it's otherwise too close to tell if one is within that margin. Signs are counted likewise. A percentage is null where the mean size is within the margin. Agreement between methods doesn't show that they're right.", "quantities": [{"quantity": "the energy of the equation, per molecule, in eV", "methods_and_checks": ["Plane-wave PAW DFT in VASP 6.6.1, at 0 K with no vibrations. rev-vdW-DF2 relaxed the structures, and r²SCAN+rVV10, optB88-vdW and BEEF-vdW are single points on those. These calculations missed our marks against measured monolayers, as their changes of work function are off by 69 to 87%, mostly too negative, and their energies are unchecked. A second, harder search of 55 random layers found a packing over 0.1 eV lower for 3 of them, by up to 0.3 eV (16%). It moved their changes of work function, which depend strongly on the packing, by about 0.14 eV (12%) on average, and by up to 1.6 eV."], "members": [{"member": "R–COOH → RCOO* + ½ H₂", "note": "A carboxylate has bent over, and binds through its carbon too, with two single C–O bonds. Its dipole is unlike the upright form's. A run with spin in rev-vdW-DF2, on the relaxations' k-points, kept 2.9 μB a cell, which the values leave out.", "rev-vdW-DF2": -5.46, "r²SCAN+rVV10": -5.96, "optB88-vdW": -6.0, "BEEF-vdW": -4.47}, {"member": "R–NH₂ → RNH₂*", "note": "A run with spin in rev-vdW-DF2, on the relaxations' k-points, kept 2.7 μB a cell, which the values leave out. ", "rev-vdW-DF2": -1.87, "r²SCAN+rVV10": -2.01, "optB88-vdW": -2.32, "BEEF-vdW": -1.3}, {"member": "R–SH → RS* + ½ H₂", "note": "A run with spin in rev-vdW-DF2, on the relaxations' k-points, kept 3.0 μB a cell, which the values leave out.", "rev-vdW-DF2": -3.72, "r²SCAN+rVV10": -3.98, "optB88-vdW": -4.14, "BEEF-vdW": -2.99}], "agreement": {"margin": 0.1, "all methods": {"on_each_member's_sign": {"agree": 3, "disagree": 0}, "on_each_pair's_order": {"agree": 3, "disagree": 0}}, "r²SCAN+rVV10 against rev-vdW-DF2": {"on_each_member's_sign": {"agree": 3, "disagree": 0}, "on_each_pair's_order": {"agree": 3, "disagree": 0}, "mean_difference": -0.3, "mean_absolute_difference_as_percent_of_the_mean_size": 8.1, "mean_absolute_difference_in_changes_between_members_as_percent_of_their_mean_size": 10.0}, "optB88-vdW against rev-vdW-DF2": {"on_each_member's_sign": {"agree": 3, "disagree": 0}, "on_each_pair's_order": {"agree": 3, "disagree": 0}, "mean_difference": -0.47, "mean_absolute_difference_as_percent_of_the_mean_size": 12.8, "mean_absolute_difference_in_changes_between_members_as_percent_of_their_mean_size": 3.3}, "BEEF-vdW against rev-vdW-DF2": {"on_each_member's_sign": {"agree": 3, "disagree": 0}, "on_each_pair's_order": {"agree": 3, "disagree": 0}, "mean_difference": 0.763, "mean_absolute_difference_as_percent_of_the_mean_size": 20.7, "mean_absolute_difference_in_changes_between_members_as_percent_of_their_mean_size": 11.7}}}, {"quantity": "the change of work function, in eV", "methods_and_checks": ["Plane-wave PAW DFT in VASP 6.6.1, at 0 K with no vibrations. rev-vdW-DF2 relaxed the structures, and r²SCAN+rVV10, optB88-vdW and BEEF-vdW are single points on those. These calculations missed our marks against measured monolayers, as their changes of work function are off by 69 to 87%, mostly too negative, and their energies are unchecked. A second, harder search of 55 random layers found a packing over 0.1 eV lower for 3 of them, by up to 0.3 eV (16%). It moved their changes of work function, which depend strongly on the packing, by about 0.14 eV (12%) on average, and by up to 1.6 eV."], "members": [{"member": "R–COOH → RCOO* + ½ H₂", "note": "A carboxylate has bent over, and binds through its carbon too, with two single C–O bonds. Its dipole is unlike the upright form's. A run with spin in rev-vdW-DF2, on the relaxations' k-points, kept 2.9 μB a cell, which the values leave out.", "rev-vdW-DF2": -1.42, "r²SCAN+rVV10": -1.66, "optB88-vdW": -1.35, "BEEF-vdW": -1.25}, {"member": "R–NH₂ → RNH₂*", "note": "A run with spin in rev-vdW-DF2, on the relaxations' k-points, kept 2.7 μB a cell, which the values leave out. ", "rev-vdW-DF2": -2.92, "r²SCAN+rVV10": -3.2, "optB88-vdW": -2.91, "BEEF-vdW": -2.67}, {"member": "R–SH → RS* + ½ H₂", "note": "A run with spin in rev-vdW-DF2, on the relaxations' k-points, kept 3.0 μB a cell, which the values leave out.", "rev-vdW-DF2": -2.13, "r²SCAN+rVV10": -2.38, "optB88-vdW": -2.1, "BEEF-vdW": -2.02}], "agreement": {"margin": 0.3, "all methods": {"on_each_member's_sign": {"agree": 3, "disagree": 0}, "on_each_pair's_order": {"agree": 3, "disagree": 0}}, "r²SCAN+rVV10 against rev-vdW-DF2": {"on_each_member's_sign": {"agree": 3, "disagree": 0}, "on_each_pair's_order": {"agree": 3, "disagree": 0}, "mean_difference": -0.257, "mean_absolute_difference_as_percent_of_the_mean_size": 11.9, "mean_absolute_difference_in_changes_between_members_as_percent_of_their_mean_size": 2.7}, "optB88-vdW against rev-vdW-DF2": {"on_each_member's_sign": {"agree": 3, "disagree": 0}, "on_each_pair's_order": {"agree": 3, "disagree": 0}, "mean_difference": 0.0367, "mean_absolute_difference_as_percent_of_the_mean_size": 1.7, "mean_absolute_difference_in_changes_between_members_as_percent_of_their_mean_size": 4.0}, "BEEF-vdW against rev-vdW-DF2": {"on_each_member's_sign": {"agree": 3, "disagree": 0}, "on_each_pair's_order": {"agree": 3, "disagree": 0}, "mean_difference": 0.177, "mean_absolute_difference_as_percent_of_the_mean_size": 8.2, "mean_absolute_difference_in_changes_between_members_as_percent_of_their_mean_size": 9.3}}}]}